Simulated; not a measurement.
{"material": "amorphous Al₆₁Si₃₁Sr₈ oxide", "family": "silicate, aluminate and oxynitride glasses", "design": {"Al": 61, "Mg": 0, "Sr": 8, "La": 0, "Y": 0, "Sc": 0, "Ta": 0, "Ti": 0, "nitrogen": 0}, "nominal_atomic_percent": {"Al": 23.33, "Si": 11.86, "Sr": 3.06, "O": 61.76}, "method": "One small cell of this glass, which a learned potential quenched from the melt. r²SCAN in the DFT code relaxed the atoms without spin, in a cell whose volume the potential had set, and HSE06 was run on the result. A gap lies between a cell's highest filled and lowest empty levels at Γ, so tail and defect states count. The formation energy is from the elements' crystals and O₂ and N₂ molecules, with no correction. The quench is many orders of magnitude faster than any real melt's, and the glass has no hydrogen or pores, so a deposited film may be denser or lighter. This composition may crystallise or unmix when it is really melted.", "check_against_measurements": "None of these values has been checked against measurements.", "atoms_in_the_cell": {"Al": 18, "O": 48, "Si": 9, "Sr": 3}, "shows_crystalline_order": false, "formation_energy_ev_per_atom": -3.085, "r2scan_gap_ev": 4.105, "hse06_gap_ev": 5.181, "relaxation": {"converged": true, "steps": 6, "energy_change_ev": -0.065, "largest_force_left_ev_per_angstrom": 0.03}, "structure_from_the_learned_potential": {"cubic_cell_side_angstrom": 10.095, "positions_angstrom": {"Al": [[5.753, 6.584, 9.856], [1.079, 7.066, 2.004], [3.706, 8.311, 8.637], [5.602, 2.139, 2.311], [7.895, 3.878, 2.301], [9.294, 7.304, 6.684], [2.561, 2.022, 1.804], [3.409, 0.519, 6.227], [0.896, 4.581, 7.721], [0.689, 4.462, 2.469], [4.561, 3.15, 5.076], [2.749, 5.689, 0.043], [7.886, 9.551, 8.667], [5.026, 3.842, 0.392], [6.418, 7.263, 6.957], [7.465, 1.585, 4.401], [3.387, 3.431, 7.777], [1.93, 8.254, 6.082]], "O": [[5.205, 7.361, 8.278], [2.683, 7.247, 9.467], [6.245, 9.984, 9.007], [10.029, 5.926, 7.441], [2.736, 0.512, 2.563], [4.267, 2.648, 9.312], [2.341, 9.621, 4.926], [1.803, 5.512, 1.505], [10.045, 6.187, 3.075], [6.737, 5.565, 6.763], [8.765, 0.947, 8.301], [8.219, 2.252, 2.982], [7.51, 5.279, 3.318], [4.453, 5.539, 0.715], [7.423, 3.143, 7.76], [7.014, 10.022, 4.282], [3.27, 2.012, 5.234], [2.298, 4.292, 6.541], [7.878, 8.133, 7.552], [4.959, 3.583, 6.843], [5.103, 0.208, 6.014], [8.553, 1.904, 5.742], [5.659, 0.645, 1.456], [2.301, 4.428, 8.93], [9.36, 4.11, 1.444], [1.146, 2.714, 2.445], [2.015, 1.579, 0.158], [6.457, 3.415, 1.369], [10.045, 7.621, 0.858], [2.47, 6.727, 5.424], [3.978, 4.741, 4.527], [2.885, 1.591, 7.687], [3.886, 9.952, 9.623], [0.027, 3.056, 7.519], [5.291, 8.139, 0.707], [8.323, 9.295, 0.282], [4.072, 2.909, 1.79], [2.331, 7.996, 2.768], [5.855, 2.459, 4.074], [7.466, 6.718, 0.193], [4.57, 9.035, 3.675], [5.876, 7.821, 5.407], [8.573, 6.967, 5.12], [7.981, 7.722, 2.552], [3.055, 9.044, 7.202], [1.342, 4.498, 4.205], [0.342, 8.561, 6.52], [5.827, 4.754, 9.069]], "Si": [[8.715, 2.253, 7.333], [5.465, 9.694, 0.274], [8.536, 6.547, 3.593], [3.241, 1.336, 9.266], [2.969, 9.31, 3.418], [5.701, 9.344, 4.883], [2.49, 5.151, 5.111], [8.444, 7.794, 0.936], [6.313, 4.28, 7.587]], "Sr": [[9.557, 1.635, 0.729], [0.874, 2.14, 4.82], [5.185, 6.618, 3.131]]}}, "structure_relaxed_by_dft": {"cubic_cell_side_angstrom": 10.095, "positions_angstrom": {"Al": [[5.75, 6.605, 9.857], [1.064, 7.07, 1.99], [3.706, 8.306, 8.644], [5.592, 2.143, 2.312], [7.905, 3.887, 2.302], [9.314, 7.339, 6.67], [2.553, 2.027, 1.818], [3.423, 0.498, 6.229], [0.879, 4.6, 7.716], [0.688, 4.459, 2.473], [4.547, 3.133, 5.081], [2.749, 5.704, 0.048], [7.884, 9.556, 8.67], [5.033, 3.852, 0.396], [6.429, 7.265, 6.953], [7.457, 1.574, 4.405], [3.373, 3.428, 7.779], [1.937, 8.244, 6.063]], "O": [[5.211, 7.365, 8.28], [2.67, 7.256, 9.472], [6.241, 10.0, 8.985], [10.063, 5.973, 7.434], [2.792, 0.518, 2.56], [4.266, 2.656, 9.315], [2.398, 9.602, 4.918], [1.801, 5.512, 1.504], [10.049, 6.184, 3.08], [6.731, 5.562, 6.765], [8.766, 0.957, 8.316], [8.213, 2.253, 2.994], [7.523, 5.276, 3.327], [4.452, 5.549, 0.72], [7.42, 3.147, 7.761], [7.033, 10.007, 4.269], [3.254, 2.005, 5.246], [2.288, 4.275, 6.542], [7.888, 8.142, 7.549], [4.953, 3.578, 6.846], [5.119, 0.226, 5.985], [8.534, 1.89, 5.758], [5.689, 0.657, 1.451], [2.3, 4.436, 8.932], [9.366, 4.103, 1.442], [1.128, 2.695, 2.462], [2.019, 1.598, 0.166], [6.455, 3.422, 1.382], [10.028, 7.594, 0.831], [2.466, 6.706, 5.421], [3.968, 4.719, 4.526], [2.881, 1.579, 7.697], [3.891, 9.956, 9.626], [0.007, 3.07, 7.511], [5.292, 8.156, 0.702], [8.283, 9.282, 0.29], [4.066, 2.918, 1.788], [2.315, 8.013, 2.747], [5.84, 2.441, 4.08], [7.452, 6.708, 0.191], [4.6, 9.017, 3.641], [5.862, 7.82, 5.405], [8.559, 6.974, 5.123], [7.994, 7.71, 2.55], [3.065, 9.028, 7.201], [1.331, 4.476, 4.21], [0.346, 8.603, 6.459], [5.824, 4.75, 9.074]], "Si": [[8.706, 2.252, 7.341], [5.485, 9.703, 0.27], [8.542, 6.554, 3.602], [3.246, 1.336, 9.277], [3.002, 9.306, 3.403], [5.71, 9.338, 4.865], [2.482, 5.134, 5.114], [8.43, 7.779, 0.934], [6.308, 4.288, 7.594]], "Sr": [[9.537, 1.632, 0.767], [0.859, 2.139, 4.857], [5.185, 6.587, 3.151]]}}, "run_times": ["a learned potential's quench at 7 K/ps in LAMMPS, 4 melts to a run, 4 runs (397 to 403 atoms): 2,850 to 2,898 s each on 4 vCPUs (Intel Xeon).", "a learned potential's quench of 6 small cells in LAMMPS (78 atoms): 244 s on 4 vCPUs (AMD EPYC).", "r²SCAN relaxation, 6 runs (76 to 79 atoms): 23 to 36 s each on 16 vCPUs (Intel Xeon).", "r²SCAN single point, 6 runs (76 to 79 atoms): 7 to 15 s each on 16 vCPUs (Intel Xeon).", "HSE06 single point, 6 runs (76 to 79 atoms): 20 to 32 s each on 16 vCPUs (AMD EPYC, Intel Xeon)."]}